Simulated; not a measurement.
{"material": "Pm-3m Ti₃AlN(100) on P4/nmm NaMgAs(001)", "family": "metals on semiconductors and insulators", "design": {"substrate": "NaMgAs", "film": "Ti3AlN", "fit": 1}, "method": "One abrupt interface between two stoichiometric slabs in vacuum, at 0 K, with the film strained to the substrate. Indices are on the axes of each space group's standard setting. Each crystal was relaxed beforehand in r²SCAN+rVV10 in VASP. The learned potential PET-MAD ranked its faces and endings, and with D3 chose the arrangement, and but for magnetic metals and some other magnets set the film's thinning and inner displacements and each slab's far face, which DFT holds as they are. r²SCAN+rVV10 in our DFT code (PAW, 480 eV, dipole correction) relaxed up to 6 Å on each side of the interface, and the same atoms of each slab alone, for up to three pairs of endings. The values are those of the pair with the highest work of separation less the cost of its two cuts, which is the potential's less what the bare slabs gain in DFT. Band edges are those of the unstrained bulk crystals in HSE06, plus any spin–orbit shift from r²SCAN in VASP, lined up by the atoms' potentials in each slab's middle, and followed to the interface along any field there.", "check_against_measurements": {"summary": "The barriers were compared with published measurements on 249 pairs, whatever face was measured and with a pair's two barriers related by its measured gap, and were 0.45 eV off for electrons and 0.53 for holes (root mean square), with the largest misses on wide gaps. Their differences between two substrates under one metal beat predicting none, though for electrons only narrowly without the gaps of over 5 eV, but those between two metals on one substrate didn't: they were 0.44 eV off against 0.38, though 70% of those measured at 0.2 eV or more had the right sign. The works were compared with those of 62 pairs, mostly from liquid drops on ceramics or glass and then raised by 28% (the median by which the solid metals' calculated surface energies exceed their liquids' measured surface tensions), and were 0.76 J/m² too high on average, most of all on nitrides, SiC and diamond, and their differences were worse than predicting none (1.04 against 0.54 J/m²). The dipole is unchecked. Where two metals' barriers were calculated to differ by 0.65 eV or more, the measured difference was typically a third of that, so a ranking of metals is the calculation's, and may not hold in real contacts. The 25 electron barriers that were calculated at 0.6 eV or less, with 1.5 eV or more for holes, were 0.5 eV too low on average. About a fifth of the library was added after this comparison: most of its magnets, ordered alloys and semimetals, every crystal of over 24 atoms, and those with Pr, Nd or a noble gas. Eleven electron barriers with those metals, seven of them Cr's, were then 0.77 eV off, or 0.43 without Cr on BN, which was 2.2 eV too low. Three more were stopped unfinished.", "properties": {"electron barrier": {"bar": "missed, with an error in a change of substrate of 0.63 eV, against a bar of 0.40 and 1.31 for predicting no change", "least_change_taken_as_resolved": "0.65 eV"}, "hole barrier": {"bar": "missed, with an error in a change of substrate of 0.80 eV, against a bar of 0.40 and 1.71 for predicting no change", "least_change_taken_as_resolved": "0.8 eV"}}, "failed": {"a barrier's change between two metals on one substrate": "an error of 0.44 eV, against a bar of 0.40 and 0.38 for predicting no change", "work of separation": "an error in a change of 1.04 J/m², against a bar of 0.45 and 0.54 for predicting no change"}}, "known_limit": "Against measurements of liquid metals on crystals with a gap, this method's works of separation did worse than predicting no change. They are those of ideal, clean faces, and can be many times the measured ones, above all on diamond, SiC and nitrides.", "warnings": ["Nothing tests whether the two crystals would react, or whether this interface could be grown. Other faces, endings or oxygen contents can give very different values."], "substrate": {"formula": "NaMgAs", "space_group": "P4/nmm", "lattice_lengths_A": [4.365, 4.365, 7.084], "face": "(001)", "cells_in_the_ending": 1, "outer_planes_before_relaxing": "Na, As at 1.0 Å, Mg₂ at 2.6 Å", "hse06_gap_eV": 1.76, "r2scan_rvv10_gap_without_spin_orbit_coupling_eV": 1.73, "spin_orbit_coupling_included": true, "bare_ionisation_energy_eV": 3.19, "bare_electron_affinity_eV": 1.44}, "film": {"formula": "Ti3AlN", "space_group": "Pm-3m", "lattice_lengths_A": [4.11, 4.11, 4.11], "face": "(100)", "cells_in_the_ending": 1, "outer_planes_before_relaxing": "Ti₂N, TiAl at 2.1 Å", "note": "The lattice lengths are the unstrained crystal's, and the bare levels the strained film's.", "bare_work_function_eV": 3.79}, "fit": "9 cells of Ti₃AlN(100) on 8 of NaMgAs(001), with [001] along [110], in 152.5 Å² and 279 atoms; the film is strained by +0.1% and +0.1% in the plane and +0.0% along its normal", "values": {"electron_barrier_eV": 0.31, "hole_barrier_eV": 1.45, "work_of_separation_J_per_m2": 0.62, "shortest_distance_across_A": 2.36, "interface_dipole_eV": 2.04}, "standard_errors": {}, "definitions": {"electron_barrier_eV": "The substrate's conduction edge less the Fermi level.", "hole_barrier_eV": "The Fermi level less the substrate's valence edge.", "work_of_separation_J_per_m2": "The energy to part the interface into two relaxed slabs, with the film still strained.", "shortest_distance_across_A": "The shortest distance between an atom of the substrate and one of the film.", "interface_dipole_eV": "How far joining raises the film's levels against the substrate's, from where a common vacuum level puts them."}, "search": ["the learned potential PET-MAD, with D3's dispersion, relaxed 32 placings of 2 pairs of endings, and has a work of separation of 0.83 J/m² for this one", "NaMgAs ends, before relaxing and in one cell of its face, in Na, As at 1.0 Å, Mg₂ at 2.6 Å", "Ti₃AlN ends, before relaxing and in one cell of its face, in Ti₂N, TiAl at 2.1 Å"], "other_endings": ["in the same DFT with Ti₃AlN ending in TiAl, Ti₂N at 2.1 Å, which ranks 0.05 J/m² behind: electron barrier 0.41 eV, hole barrier 1.35 eV, dipole +2.27 eV and work of separation 0.54 J/m² (its joined cell's furthest atom, of Na, moved 0.34 Å)"], "bonding": "shortest distance across 2.36 Å (N–Na, the film's atom first); contacts within 1.17 times their covalent radii and 0.7 Å of both atoms' shortest: N–Na 3.3 per nm² at 2.36–2.57 Å, Ti–Na 9.2 per nm² at 2.79–3.20 Å, Ti–As 5.2 per nm² at 3.05–3.14 Å", "structure": {"cell_A": [[8.731, 8.731, 0.0], [-8.731, 8.731, 0.0], [0.0, 0.0, 44.8]], "symbols": "Na As Mg Mg As Na Na As Mg Mg As Na Na As Mg Mg As Na Na As Mg Mg As Na Na As Mg Mg As Na Na As Mg Mg As Na Na As Mg Mg As Na Na As Mg Mg As Na Na As Mg Mg As Na Na As Mg Mg As Na Na As Mg Mg As Na Na As Mg Mg As Na Na As Mg Mg As Na Na As Mg Mg As Na Na As Mg Mg As Na Na As Mg Mg As Na Na As Mg Mg As Na Na As Mg Mg As Na Na As Mg Mg As Na Na As Mg Mg As Na Na As Mg Mg As Na Na As Mg Mg As Na Na As Mg Mg As Na Na As Mg Mg As Na Ti Al Ti Ti N Ti Al Ti Ti N Ti Al Ti Ti N Ti Al Ti Ti N Ti Al Ti Ti N Ti Al Ti Ti N Ti Al Ti Ti N Ti Al Ti Ti N Ti Al Ti Ti N Ti Al Ti Ti N Ti Al Ti Ti N Ti Al Ti Ti N Ti Al Ti Ti N Ti Al Ti Ti N Ti Al Ti Ti N Ti Al Ti Ti N Ti Al Ti Ti N Ti Al Ti Ti N Ti Al Ti Ti N Ti Al Ti Ti N Ti Al Ti Ti N Ti Al Ti Ti N Ti Al Ti Ti N Ti Al Ti Ti N Ti Al Ti Ti N Ti Al Ti Ti N Ti Al Ti Ti N", "substrate_atoms": 144, "positions_from_the_learned_potential_A": [[-4.37, 6.55, 6.67], [-2.19, 4.37, 7.59], [4.35, 13.1, 9.14], [-2.19, 6.55, 9.15], [-4.37, 6.55, 10.67], [-2.18, 4.37, 11.69], [-4.37, 6.55, 13.6], [-2.18, 4.37, 14.64], [-4.37, 4.37, 16.18], [-2.18, 6.55, 16.18], [-4.37, 6.55, 17.73], [-2.18, 4.37, 18.77], [-4.37, 6.55, 20.68], [-2.19, 4.37, 21.83], [4.35, 13.11, 23.31], [-2.2, 6.57, 23.32], [-4.43, 6.61, 24.85], [-2.14, 4.31, 25.73], [-4.37, 10.92, 6.67], [-2.19, 8.73, 7.59], [-4.38, 8.73, 9.14], [-2.19, 10.91, 9.15], [-4.37, 10.92, 10.67], [-2.18, 8.73, 11.69], [-4.37, 10.91, 13.6], [-2.18, 8.73, 14.64], [-4.37, 8.73, 16.18], [-2.18, 10.91, 16.18], [-4.37, 10.91, 17.73], [-2.18, 8.73, 18.77], [-4.37, 10.91, 20.68], [-2.18, 8.73, 21.74], [-4.38, 8.73, 23.21], [-2.19, 10.9, 23.3], [-4.43, 10.86, 24.84], [-2.11, 8.74, 25.63], [-0.01, 2.19, 6.67], [-6.56, 8.73, 7.59], [8.72, 8.73, 9.14], [2.17, 2.18, 9.15], [-0.01, 2.18, 10.67], [-6.55, 8.73, 11.69], [0.0, 2.18, 13.6], [-6.55, 8.73, 14.64], [0.0, 0.0, 16.18], [2.18, 2.18, 16.18], [0.0, 2.18, 17.73], [-6.55, 8.73, 18.77], [0.0, 2.18, 20.68], [-6.55, 8.73, 21.69], [-8.73, 8.73, 23.21], [-6.55, 10.91, 23.2], [0.05, 2.13, 24.84], [-6.55, 8.74, 25.39], [-0.01, 6.55, 6.67], [2.17, 4.37, 7.59], [-0.01, 4.36, 9.14], [2.17, 6.55, 9.15], [-0.01, 6.55, 10.67], [2.18, 4.37, 11.69], [0.0, 6.55, 13.6], [2.18, 4.37, 14.64], [0.0, 4.37, 16.18], [2.18, 6.55, 16.18], [0.0, 6.55, 17.73], [2.18, 4.37, 18.77], [0.0, 6.55, 20.68], [2.18, 4.38, 21.74], [0.01, 4.36, 23.3], [2.18, 6.54, 23.22], [0.03, 6.58, 24.88], [2.18, 4.45, 25.63], [-0.01, 10.92, 6.67], [2.17, 8.73, 7.59], [-0.01, 8.73, 9.14], [2.17, 10.91, 9.15], [-0.01, 10.92, 10.67], [2.18, 8.73, 11.69], [0.0, 10.91, 13.6], [2.18, 8.73, 14.64], [0.0, 8.73, 16.18], [2.18, 10.91, 16.18], [0.0, 10.91, 17.73], [2.18, 8.73, 18.77], [0.0, 10.91, 20.68], [2.18, 8.73, 21.73], [-0.01, 8.73, 23.22], [2.18, 10.93, 23.22], [0.02, 10.89, 24.87], [2.18, 8.74, 25.39], [-0.01, 15.28, 6.67], [2.17, 13.1, 7.59], [-0.01, 13.1, 9.14], [2.17, 15.28, 9.15], [-0.01, 15.28, 10.67], [2.18, 13.1, 11.69], [0.0, 15.28, 13.6], [2.18, 13.1, 14.64], [0.0, 13.1, 16.18], [-6.55, 6.55, 16.18], [0.0, 15.28, 17.73], [2.18, 13.1, 18.77], [0.0, 15.28, 20.68], [2.18, 13.1, 21.74], [0.01, 13.11, 23.31], [-6.55, 6.56, 23.21], [0.05, 15.34, 24.85], [2.18, 13.01, 25.63], [4.36, 6.55, 6.67], [-2.19, 13.1, 7.59], [4.35, 4.36, 9.14], [6.54, 6.55, 9.15], [4.36, 6.55, 10.67], [-2.18, 13.1, 11.69], [4.37, 6.55, 13.6], [-2.18, 13.1, 14.64], [4.37, 4.37, 16.18], [6.55, 6.55, 16.18], [4.37, 6.55, 17.73], [-2.18, 13.1, 18.77], [4.37, 6.55, 20.68], [-2.19, 13.1, 21.83], [4.34, 4.36, 23.31], [6.55, 6.57, 23.32], [4.33, 6.58, 24.87], [-2.21, 13.06, 25.73], [4.36, 10.92, 6.67], [6.54, 8.73, 7.59], [4.35, 8.73, 9.14], [6.54, 10.91, 9.15], [4.36, 10.92, 10.67], [6.55, 8.73, 11.69], [4.37, 10.91, 13.6], [6.55, 8.73, 14.64], [4.37, 8.73, 16.18], [-2.18, 2.18, 16.18], [4.37, 10.91, 17.73], [6.55, 8.73, 18.77], [4.37, 10.91, 20.68], [6.54, 8.73, 21.74], [4.37, 8.73, 23.22], [6.55, 10.9, 23.3], [4.33, 10.89, 24.87], [6.46, 8.74, 25.63], [-0.73, 2.94, 38.13], [5.09, 11.67, 38.07], [-2.19, 4.4, 36.12], [6.54, 10.21, 36.12], [-0.73, 2.94, 36.13], [-0.73, 2.94, 34.08], [5.09, 11.67, 34.06], [-2.18, 4.4, 32.0], [6.54, 10.21, 32.02], [-0.73, 2.94, 32.06], [-0.6, 2.81, 30.06], [5.02, 11.6, 30.09], [-2.2, 4.4, 28.55], [6.51, 10.25, 28.3], [-0.82, 3.03, 27.94], [2.18, 5.85, 38.13], [-0.73, 5.85, 38.07], [0.72, 7.31, 36.12], [0.72, 4.39, 36.12], [2.18, 5.85, 36.13], [2.18, 5.85, 34.08], [-0.73, 5.85, 34.06], [0.73, 7.32, 32.11], [0.73, 4.4, 32.02], [2.18, 5.85, 32.01], [2.17, 6.05, 29.96], [-0.66, 5.92, 30.09], [0.65, 7.23, 27.69], [0.68, 4.42, 28.29], [2.18, 5.79, 27.8], [5.09, 8.76, 38.13], [2.18, 8.76, 38.07], [3.63, 10.22, 36.12], [3.63, 7.3, 36.12], [5.09, 8.76, 36.13], [5.09, 8.76, 34.08], [2.18, 8.76, 34.06], [3.62, 10.2, 32.11], [3.62, 7.32, 32.11], [5.09, 8.76, 32.01], [4.88, 8.76, 29.96], [2.18, 8.76, 29.78], [3.71, 10.28, 27.69], [3.7, 7.23, 27.7], [5.15, 8.76, 27.8], [-6.55, 8.76, 38.13], [8.0, 8.76, 38.07], [0.72, 1.49, 36.12], [0.72, 16.03, 36.12], [-6.55, 8.76, 36.13], [-6.55, 8.76, 34.08], [8.0, 8.76, 34.06], [0.74, 1.47, 32.09], [0.74, 16.05, 32.09], [-6.55, 8.76, 31.98], [-6.55, 8.76, 29.87], [8.07, 8.76, 29.95], [0.66, 1.55, 27.76], [0.66, 15.96, 27.77], [-6.55, 8.76, 27.71], [-3.64, 11.67, 38.13], [2.18, 2.94, 38.07], [3.63, 4.4, 36.12], [-5.1, 10.21, 36.12], [-3.64, 11.67, 36.13], [-3.64, 11.67, 34.08], [2.18, 2.94, 34.06], [3.62, 4.4, 32.02], [-5.11, 10.2, 32.09], [-3.64, 11.67, 32.06], [-3.78, 11.53, 30.06], [2.18, 2.87, 29.95], [3.67, 4.42, 28.29], [-5.03, 10.28, 27.75], [-3.55, 11.76, 27.94], [-0.73, 14.58, 38.13], [5.09, 5.85, 38.07], [6.54, 7.31, 36.12], [-2.19, 13.12, 36.12], [-0.73, 14.58, 36.13], [-0.73, 14.58, 34.08], [5.09, 5.85, 34.06], [6.54, 7.32, 32.01], [-2.19, 13.13, 32.0], [-0.73, 14.58, 32.06], [-0.59, 14.72, 30.06], [5.02, 5.92, 30.09], [6.52, 7.27, 28.3], [-2.19, 13.13, 28.55], [-0.82, 14.49, 27.95], [-3.64, 5.85, 38.13], [2.18, 14.58, 38.07], [-5.1, 7.31, 36.12], [3.63, 13.12, 36.12], [-3.64, 5.85, 36.13], [-3.64, 5.85, 34.08], [2.18, 14.58, 34.06], [-5.11, 7.32, 32.09], [3.62, 13.12, 32.02], [-3.64, 5.85, 32.07], [-3.78, 5.99, 30.07], [2.18, 14.65, 29.95], [-5.03, 7.24, 27.76], [3.66, 13.1, 28.3], [-3.56, 5.76, 27.95], [-0.73, 8.76, 38.13], [-3.64, 8.76, 38.07], [-2.19, 10.22, 36.12], [-2.19, 7.3, 36.12], [-0.73, 8.76, 36.13], [-0.73, 8.76, 34.08], [-3.64, 8.76, 34.06], [-2.18, 10.21, 32.01], [-2.18, 7.32, 32.02], [-0.73, 8.76, 32.01], [-0.52, 8.76, 29.96], [-3.71, 8.76, 29.95], [-2.15, 10.25, 28.29], [-2.17, 7.27, 28.3], [-0.79, 8.75, 27.8], [2.18, 11.67, 38.13], [-0.73, 11.67, 38.07], [0.72, 13.13, 36.12], [0.72, 10.21, 36.12], [2.18, 11.67, 36.13], [2.18, 11.67, 34.08], [-0.73, 11.67, 34.06], [0.73, 13.12, 32.01], [0.74, 10.2, 32.11], [2.18, 11.67, 32.01], [2.18, 11.46, 29.96], [-0.66, 11.6, 30.09], [0.69, 13.09, 28.3], [0.66, 10.27, 27.69], [2.18, 11.72, 27.8]], "relaxed_positions_A": [[-4.37, 6.55, 6.67], [-2.19, 4.37, 7.59], [4.35, 13.1, 9.14], [-2.19, 6.55, 9.15], [-4.37, 6.55, 10.67], [-2.18, 4.37, 11.69], [-4.37, 6.55, 13.6], [-2.18, 4.37, 14.64], [-4.37, 4.37, 16.18], [-2.18, 6.55, 16.18], [-4.37, 6.55, 17.73], [-2.18, 4.37, 18.77], [-4.37, 6.55, 20.68], [-2.19, 4.37, 21.8], [4.35, 13.11, 23.32], [-2.19, 6.57, 23.32], [-4.42, 6.61, 24.82], [-2.15, 4.33, 25.79], [-4.37, 10.92, 6.67], [-2.19, 8.73, 7.59], [-4.38, 8.73, 9.14], [-2.19, 10.91, 9.15], [-4.37, 10.92, 10.67], [-2.18, 8.73, 11.69], [-4.37, 10.91, 13.6], [-2.18, 8.73, 14.64], [-4.37, 8.73, 16.18], [-2.18, 10.91, 16.18], [-4.37, 10.91, 17.73], [-2.18, 8.73, 18.77], [-4.37, 10.91, 20.68], [-2.17, 8.73, 21.72], [-4.38, 8.73, 23.2], [-2.19, 10.9, 23.31], [-4.42, 10.86, 24.81], [-2.13, 8.74, 25.67], [-0.01, 2.19, 6.67], [-6.56, 8.73, 7.59], [8.72, 8.73, 9.14], [2.17, 2.18, 9.15], [-0.01, 2.18, 10.67], [-6.55, 8.73, 11.69], [0.0, 2.18, 13.6], [-6.55, 8.73, 14.64], [0.0, 0.0, 16.18], [2.18, 2.18, 16.18], [0.0, 2.18, 17.73], [-6.55, 8.73, 18.77], [0.0, 2.18, 20.68], [-6.55, 8.74, 21.64], [-8.72, 8.73, 23.2], [-6.55, 10.91, 23.19], [0.05, 2.13, 24.81], [-6.55, 8.74, 25.49], [-0.01, 6.55, 6.67], [2.17, 4.37, 7.59], [-0.01, 4.36, 9.14], [2.17, 6.55, 9.15], [-0.01, 6.55, 10.67], [2.18, 4.37, 11.69], [0.0, 6.55, 13.6], [2.18, 4.37, 14.64], [0.0, 4.37, 16.18], [2.18, 6.55, 16.18], [0.0, 6.55, 17.73], [2.18, 4.37, 18.77], [0.0, 6.55, 20.68], [2.18, 4.38, 21.72], [0.01, 4.37, 23.31], [2.18, 6.55, 23.22], [0.03, 6.58, 24.85], [2.18, 4.42, 25.67], [-0.01, 10.92, 6.67], [2.17, 8.73, 7.59], [-0.01, 8.73, 9.14], [2.17, 10.91, 9.15], [-0.01, 10.92, 10.67], [2.18, 8.73, 11.69], [0.0, 10.91, 13.6], [2.18, 8.73, 14.64], [0.0, 8.73, 16.18], [2.18, 10.91, 16.18], [0.0, 10.91, 17.73], [2.18, 8.73, 18.77], [0.0, 10.91, 20.68], [2.18, 8.74, 21.69], [-0.0, 8.73, 23.21], [2.18, 10.92, 23.21], [0.03, 10.89, 24.85], [2.18, 8.74, 25.42], [-0.01, 15.28, 6.67], [2.17, 13.1, 7.59], [-0.01, 13.1, 9.14], [2.17, 15.28, 9.15], [-0.01, 15.28, 10.67], [2.18, 13.1, 11.69], [0.0, 15.28, 13.6], [2.18, 13.1, 14.64], [0.0, 13.1, 16.18], [-6.55, 6.55, 16.18], [0.0, 15.28, 17.73], [2.18, 13.1, 18.77], [0.0, 15.28, 20.68], [2.18, 13.09, 21.72], [0.01, 13.11, 23.31], [-6.55, 6.56, 23.2], [0.05, 15.34, 24.82], [2.18, 13.05, 25.67], [4.36, 6.55, 6.67], [-2.19, 13.1, 7.59], [4.35, 4.36, 9.14], [6.54, 6.55, 9.15], [4.36, 6.55, 10.67], [-2.18, 13.1, 11.69], [4.37, 6.55, 13.6], [-2.18, 13.1, 14.64], [4.37, 4.37, 16.18], [6.55, 6.55, 16.18], [4.37, 6.55, 17.73], [-2.18, 13.1, 18.77], [4.37, 6.55, 20.68], [-2.18, 13.1, 21.8], [4.35, 4.37, 23.31], [6.55, 6.57, 23.32], [4.33, 6.58, 24.85], [-2.21, 13.07, 25.79], [4.36, 10.92, 6.67], [6.54, 8.73, 7.59], [4.35, 8.73, 9.14], [6.54, 10.91, 9.15], [4.36, 10.92, 10.67], [6.55, 8.73, 11.69], [4.37, 10.91, 13.6], [6.55, 8.73, 14.64], [4.37, 8.73, 16.18], [-2.18, 2.18, 16.18], [4.37, 10.91, 17.73], [6.55, 8.73, 18.77], [4.37, 10.91, 20.68], [6.54, 8.73, 21.72], [4.36, 8.73, 23.21], [6.55, 10.9, 23.3], [4.33, 10.89, 24.85], [6.49, 8.74, 25.67], [-0.73, 2.94, 38.19], [5.09, 11.67, 38.12], [-2.19, 4.39, 36.17], [6.54, 10.21, 36.17], [-0.74, 2.93, 36.18], [-0.73, 2.94, 34.14], [5.09, 11.67, 34.12], [-2.19, 4.39, 32.02], [6.54, 10.2, 32.04], [-0.73, 2.94, 32.1], [-0.6, 2.81, 30.09], [5.01, 11.59, 30.11], [-2.19, 4.39, 28.57], [6.5, 10.24, 28.34], [-0.83, 3.03, 27.95], [2.18, 5.85, 38.19], [-0.73, 5.85, 38.12], [0.72, 7.3, 36.17], [0.72, 4.39, 36.17], [2.17, 5.84, 36.18], [2.18, 5.85, 34.14], [-0.73, 5.85, 34.12], [0.75, 7.33, 32.17], [0.74, 4.39, 32.04], [2.18, 5.85, 32.06], [2.18, 6.07, 30.02], [-0.65, 5.93, 30.11], [0.65, 7.23, 27.78], [0.7, 4.43, 28.34], [2.18, 5.81, 27.83], [5.09, 8.76, 38.19], [2.18, 8.76, 38.12], [3.63, 10.21, 36.17], [3.63, 7.3, 36.17], [5.08, 8.75, 36.18], [5.09, 8.76, 34.14], [2.18, 8.76, 34.12], [3.61, 10.18, 32.17], [3.61, 7.33, 32.17], [5.08, 8.76, 32.06], [4.87, 8.76, 30.02], [2.18, 8.75, 29.78], [3.71, 10.28, 27.77], [3.7, 7.23, 27.78], [5.12, 8.75, 27.83], [-6.55, 8.76, 38.19], [8.0, 8.76, 38.12], [0.72, 1.48, 36.17], [0.72, 16.03, 36.17], [-6.56, 8.75, 36.18], [-6.55, 8.76, 34.14], [8.0, 8.76, 34.12], [0.73, 1.47, 32.14], [0.74, 16.04, 32.14], [-6.55, 8.76, 32.05], [-6.55, 8.76, 29.98], [8.05, 8.76, 30.01], [0.62, 1.58, 27.85], [0.62, 15.93, 27.85], [-6.55, 8.76, 27.84], [-3.64, 11.67, 38.19], [2.18, 2.94, 38.12], [3.63, 4.39, 36.17], [-5.1, 10.21, 36.17], [-3.65, 11.66, 36.18], [-3.64, 11.67, 34.14], [2.18, 2.94, 34.12], [3.62, 4.39, 32.04], [-5.11, 10.2, 32.14], [-3.64, 11.67, 32.1], [-3.78, 11.53, 30.09], [2.18, 2.88, 30.01], [3.66, 4.43, 28.34], [-4.99, 10.31, 27.85], [-3.55, 11.76, 27.95], [-0.73, 14.58, 38.19], [5.09, 5.85, 38.12], [6.54, 7.3, 36.17], [-2.19, 13.12, 36.17], [-0.74, 14.57, 36.18], [-0.73, 14.58, 34.14], [5.09, 5.85, 34.12], [6.54, 7.32, 32.04], [-2.19, 13.12, 32.02], [-0.73, 14.57, 32.1], [-0.6, 14.71, 30.09], [5.01, 5.93, 30.11], [6.51, 7.27, 28.34], [-2.19, 13.12, 28.58], [-0.82, 14.49, 27.95], [-3.64, 5.85, 38.19], [2.18, 14.58, 38.12], [-5.1, 7.3, 36.17], [3.63, 13.12, 36.17], [-3.65, 5.84, 36.18], [-3.64, 5.85, 34.14], [2.18, 14.58, 34.12], [-5.11, 7.31, 32.14], [3.62, 13.12, 32.04], [-3.64, 5.84, 32.1], [-3.78, 5.98, 30.09], [2.18, 14.63, 30.01], [-4.99, 7.2, 27.85], [3.66, 13.08, 28.34], [-3.55, 5.76, 27.95], [-0.73, 8.76, 38.19], [-3.64, 8.76, 38.12], [-2.19, 10.21, 36.17], [-2.19, 7.3, 36.17], [-0.74, 8.75, 36.18], [-0.73, 8.76, 34.14], [-3.64, 8.76, 34.12], [-2.18, 10.2, 32.04], [-2.18, 7.32, 32.04], [-0.72, 8.76, 32.06], [-0.51, 8.76, 30.02], [-3.69, 8.76, 30.01], [-2.15, 10.24, 28.34], [-2.15, 7.27, 28.34], [-0.76, 8.75, 27.83], [2.18, 11.67, 38.19], [-0.73, 11.67, 38.12], [0.72, 13.12, 36.17], [0.72, 10.21, 36.17], [2.17, 11.66, 36.18], [2.18, 11.67, 34.14], [-0.73, 11.67, 34.12], [0.74, 13.12, 32.04], [0.75, 10.18, 32.17], [2.18, 11.66, 32.06], [2.18, 11.44, 30.02], [-0.65, 11.59, 30.11], [0.7, 13.08, 28.34], [0.65, 10.28, 27.77], [2.18, 11.69, 27.83]], "largest_force_eV_per_A": 0.065}, "run_times": ["structure search with the learned potential PET-MAD and D3 (279 atoms): 499 s on 16 vCPUs (AMD EPYC).", "r²SCAN+rVV10 potentials and edges of a bulk crystal in our DFT code (6 atoms): 4 s on 16 vCPUs (AMD EPYC).", "HSE06 band edges of a bulk crystal in our DFT code (6 atoms): 12 s on 16 vCPUs (AMD EPYC).", "r²SCAN+rVV10 relaxation of a slab in our DFT code, 5 runs (135 to 279 atoms): 68 to 1,820 s each on 16 vCPUs (AMD EPYC, Intel Xeon).", "r²SCAN+rVV10 single point of a slab in our DFT code, 2 runs (279 atoms): 844 to 1,429 s each on 60 vCPUs (Intel Xeon).", "r²SCAN+rVV10 single point of a slab in our DFT code, 3 runs (135 to 144 atoms): 69 to 169 s each on 16 vCPUs (AMD EPYC, Intel Xeon)."]}